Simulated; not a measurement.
{"material": "I4₁/amd ThCl₄(001) on P4₂/mbc PdSe(001)", "family": "junctions of semiconductors and insulators", "design": {"substrate": "PdSe", "film": "ThCl4", "fit": 1}, "method": "One abrupt interface between two stoichiometric slabs in vacuum, at 0 K, with the film strained to the substrate. Indices are on the axes of each space group's standard setting. Each crystal was relaxed beforehand in r²SCAN+rVV10 in VASP. The learned potential PET-MAD ranked its faces and endings, and with D3 chose the arrangement, and but for magnetic metals and some other magnets set the film's thinning and inner displacements and each slab's far face, which DFT holds as they are. r²SCAN+rVV10 in our DFT code (PAW, 480 eV, dipole correction) relaxed up to 6 Å on each side of the interface, and the same atoms of each slab alone, for up to three pairs of endings. The values are those of the pair with the highest work of separation less the cost of its two cuts, which is the potential's less what the bare slabs gain in DFT. Band edges are those of the unstrained bulk crystals in HSE06, plus any spin–orbit shift from r²SCAN in VASP, lined up by the atoms' potentials in each slab's middle, and followed to the interface along any field there.", "check_against_measurements": {"summary": "The valence offsets were compared with published measurements on 103 pairs, whatever face was measured, and the conduction offsets on 40, many of them derived from measured gaps. They were 0.91 and 0.93 eV off (root mean square). Half of the valence offsets were within 0.38 eV, but 19 missed by over 1 eV, and the worst by 3.9 eV. Sorted afterwards, those with a face that is said to be made neutral by a partly filled plane, or with a warning of a field, did no better than predicting no change, and those with a gap of over 6 eV were about 1.2 eV off. The work and the dipole are unchecked. About a fifth of the library was added after this comparison: most of its magnets, ordered alloys and semimetals, every crystal of over 24 atoms, and those with Pr, Nd or a noble gas.", "properties": {"valence offset": {"bar": "missed, with a mean error in a change of 0.92 eV, against a bar of 0.35 and 1.76 for predicting no change", "least_change_taken_as_resolved": "0.95 eV"}, "conduction offset": {"bar": "missed, with a mean error in a change of 0.70 eV, against a bar of 0.35 and 1.42 for predicting no change", "least_change_taken_as_resolved": "0.95 eV"}}}, "warnings": ["Only those faces of PdSe that have small cells were tried, so it may have one of lower energy.", "Nothing tests how far the two crystals would react in time, or whether this interface could be grown. Other faces, endings or oxygen contents can give very different values."], "caution": "Some of these results are doubtful; see the notes after them.", "substrate": {"formula": "PdSe", "space_group": "P4_2/mbc", "lattice_lengths_A": [11.649, 11.649, 7.026], "face": "(001)", "cells_in_the_ending": 1, "outer_planes_before_relaxing": "Pd₄, Pd₄Se₈ at 1.7 Å, Se₄ at 1.9 Å (the cut goes through a plane of Pd₈, and leaves it partly filled, with Pd₄)", "on_the_relaxed_bare_face": "each element's outermost atom lies at a depth of 0.0 Å for Pd and 0.5 Å for Se", "hse06_gap_eV": 0.91, "r2scan_rvv10_gap_without_spin_orbit_coupling_eV": 0.36, "spin_orbit_coupling_included": true, "bare_ionisation_energy_eV": 5.91, "bare_electron_affinity_eV": 5.0}, "film": {"formula": "ThCl4", "space_group": "I4_1/amd", "lattice_lengths_A": [8.504, 8.504, 7.486], "face": "(001)", "cells_in_the_ending": 1, "outer_planes_before_relaxing": "Cl₂, Th at 0.6 Å, Cl₂ at 1.1 Å, Cl₂ at 1.9 Å", "on_the_relaxed_bare_face": "each element's outermost atom lies at a depth of 0.0 Å for Cl and 0.9 Å for Th", "note": "The lattice lengths are the unstrained crystal's, and the bare levels the strained film's.", "hse06_gap_eV": 5.08, "r2scan_rvv10_gap_without_spin_orbit_coupling_eV": 4.2, "spin_orbit_coupling_included": true, "bare_ionisation_energy_eV": 8.38, "bare_electron_affinity_eV": 3.3}, "fit": "2 cells of ThCl₄(001) on 1 of PdSe(001), with [1-10] along [100], in 135.7 Å² and 268 atoms; the film is strained by −3.1% and −3.1% in the plane and +3.1% along its normal", "values": {"valence_offset_eV": -2.29, "conduction_offset_eV": 1.88, "work_of_separation_J_per_m2": 0.48, "shortest_distance_across_A": 2.41, "interface_dipole_eV": 0.18, "alignment": "straddling (type I), with the lower conduction edge in PdSe and the higher valence edge in PdSe"}, "standard_errors": {}, "definitions": {"valence_offset_eV": "The film's valence edge less the substrate's.", "conduction_offset_eV": "The film's conduction edge less the substrate's.", "work_of_separation_J_per_m2": "The energy to part the interface into two relaxed slabs, with the film still strained.", "shortest_distance_across_A": "The shortest distance between an atom of the substrate and one of the film.", "interface_dipole_eV": "How far joining raises the film's levels against the substrate's, from where a common vacuum level puts them."}, "search": ["the learned potential PET-MAD, with D3's dispersion, relaxed 32 placings, and has a work of separation of 0.48 J/m² for this one", "PdSe ends, before relaxing and in one cell of its face, in Pd₄, Pd₄Se₈ at 1.7 Å, Se₄ at 1.9 Å (the cut goes through a plane of Pd₈, and leaves it partly filled, with Pd₄)", "ThCl₄ ends, before relaxing and in one cell of its face, in Cl₂, Th at 0.6 Å, Cl₂ at 1.1 Å, Cl₂ at 1.9 Å"], "other_endings": [], "bonding": "shortest distance across 2.41 Å (Cl–Pd, the film's atom first); contacts within 1.17 times their covalent radii and 0.7 Å of both atoms' shortest: Cl–Pd 4.4 per nm² at 2.41–2.66 Å, Th–Pd 1.5 per nm² at 3.08–3.31 Å, Th–Se 2.2 per nm² at 3.14–3.25 Å", "structure": {"cell_A": [[11.649, 0.0, 0.0], [0.0, 11.649, 0.0], [0.0, 0.0, 57.6]], "symbols": "Pd Pd Pd Pd Se Se Se Se Pd Pd Pd Pd Se Se Se Se Se Se Se Se Pd Pd Pd Pd Pd Pd Pd Pd Se Se Se Se Pd Pd Pd Pd Se Se Se Se Se Se Se Se Pd Pd Pd Pd Pd Pd Pd Pd Se Se Se Se Pd Pd Pd Pd Se Se Se Se Se Se Se Se Pd Pd Pd Pd Pd Pd Pd Pd Se Se Se Se Pd Pd Pd Pd Se Se Se Se Se Se Se Se Pd Pd Pd Pd Pd Pd Pd Pd Se Se Se Se Pd Pd Pd Pd Se Se Se Se Se Se Se Se Pd Pd Pd Pd Pd Pd Pd Pd Se Se Se Se Pd Pd Pd Pd Se Se Se Se Se Se Se Se Pd Pd Pd Pd Pd Pd Pd Pd Se Se Se Se Pd Pd Pd Pd Se Se Se Se Se Se Se Se Pd Pd Pd Pd Cl Cl Th Cl Cl Cl Cl Th Cl Cl Cl Cl Th Cl Cl Cl Cl Th Cl Cl Cl Cl Th Cl Cl Cl Cl Th Cl Cl Cl Cl Th Cl Cl Cl Cl Th Cl Cl Cl Cl Th Cl Cl Cl Cl Th Cl Cl Cl Cl Th Cl Cl Cl Cl Th Cl Cl Cl Cl Th Cl Cl Cl Cl Th Cl Cl Cl Cl Th Cl Cl Cl Cl Th Cl Cl Cl Cl Th Cl Cl Cl Cl Th Cl Cl Cl Cl Th Cl Cl Cl Cl Th Cl Cl", "substrate_atoms": 168, "positions_from_the_learned_potential_A": [[1.31, 11.26, 7.17], [10.36, 0.35, 7.15], [3.19, 8.98, 7.53], [8.45, 2.61, 7.52], [9.54, 10.09, 8.31], [2.1, 1.54, 8.31], [7.83, 4.78, 8.27], [3.82, 6.82, 8.29], [1.35, 7.05, 8.52], [7.15, 10.22, 8.6], [10.29, 4.55, 8.51], [4.48, 1.41, 8.62], [4.73, 10.58, 8.43], [10.53, 6.95, 8.25], [6.91, 1.04, 8.45], [1.12, 4.65, 8.24], [1.15, 9.5, 8.71], [10.49, 2.1, 8.7], [4.58, 3.84, 8.56], [7.07, 7.78, 8.56], [11.02, 10.09, 10.28], [0.62, 1.55, 10.28], [5.3, 7.3, 10.2], [6.36, 4.33, 10.19], [8.98, 7.45, 10.11], [2.67, 4.2, 10.11], [3.09, 9.99, 10.2], [8.55, 1.65, 10.21], [10.39, 2.06, 11.81], [1.26, 9.58, 11.81], [7.14, 7.87, 11.73], [4.52, 3.78, 11.73], [10.33, 4.51, 11.95], [4.52, 1.33, 11.91], [1.32, 7.13, 11.95], [7.12, 10.32, 11.92], [6.96, 1.12, 11.94], [1.12, 4.69, 11.91], [4.68, 10.52, 11.93], [10.53, 6.96, 11.91], [2.11, 1.28, 12.16], [9.54, 10.37, 12.16], [3.77, 7.1, 12.12], [7.88, 4.55, 12.12], [1.51, 11.12, 13.69], [10.14, 0.53, 13.69], [7.34, 6.35, 13.69], [4.31, 5.3, 13.69], [4.16, 8.95, 13.69], [7.48, 2.7, 13.69], [9.99, 8.52, 13.69], [1.66, 3.13, 13.69], [9.59, 10.37, 15.27], [2.06, 1.28, 15.27], [7.89, 4.54, 15.27], [3.76, 7.1, 15.27], [1.31, 7.14, 15.45], [7.14, 10.33, 15.45], [10.33, 4.51, 15.45], [4.51, 1.31, 15.45], [4.7, 10.52, 15.45], [10.52, 6.95, 15.45], [6.95, 1.12, 15.45], [1.12, 4.7, 15.45], [1.28, 9.59, 15.62], [10.37, 2.06, 15.62], [4.54, 3.76, 15.62], [7.1, 7.89, 15.62], [11.12, 10.14, 17.21], [0.53, 1.51, 17.21], [5.3, 7.34, 17.21], [6.35, 4.31, 17.21], [8.95, 7.48, 17.21], [2.7, 4.16, 17.21], [3.13, 9.99, 17.21], [8.52, 1.66, 17.21], [10.37, 2.06, 18.79], [1.28, 9.59, 18.79], [7.1, 7.89, 18.79], [4.54, 3.76, 18.79], [10.33, 4.51, 18.96], [4.51, 1.31, 18.96], [1.31, 7.14, 18.96], [7.14, 10.33, 18.96], [6.95, 1.12, 18.96], [1.12, 4.7, 18.96], [4.7, 10.52, 18.96], [10.52, 6.95, 18.96], [2.06, 1.28, 19.14], [9.59, 10.37, 19.14], [3.76, 7.1, 19.14], [7.89, 4.54, 19.14], [1.51, 11.12, 20.72], [10.14, 0.53, 20.72], [7.34, 6.35, 20.72], [4.31, 5.3, 20.72], [4.16, 8.95, 20.72], [7.48, 2.7, 20.72], [9.99, 8.52, 20.72], [1.66, 3.13, 20.72], [9.59, 10.37, 22.3], [2.06, 1.28, 22.3], [7.89, 4.54, 22.3], [3.76, 7.1, 22.3], [1.31, 7.14, 22.47], [7.14, 10.33, 22.47], [10.33, 4.51, 22.47], [4.51, 1.31, 22.47], [4.7, 10.52, 22.47], [10.52, 6.95, 22.47], [6.95, 1.12, 22.47], [1.12, 4.7, 22.47], [1.28, 9.59, 22.65], [10.37, 2.06, 22.65], [4.54, 3.76, 22.65], [7.1, 7.89, 22.65], [11.12, 10.14, 24.23], [0.53, 1.51, 24.23], [5.3, 7.34, 24.23], [6.35, 4.31, 24.23], [8.95, 7.48, 24.23], [2.7, 4.16, 24.23], [3.13, 9.99, 24.23], [8.52, 1.66, 24.23], [10.37, 2.05, 25.84], [1.28, 9.57, 25.77], [7.11, 7.89, 25.75], [4.54, 3.71, 25.79], [10.35, 4.5, 25.95], [4.48, 1.28, 25.97], [1.32, 7.14, 26.02], [7.13, 10.3, 26.04], [6.91, 1.06, 25.9], [1.14, 4.7, 26.03], [4.67, 10.47, 26.06], [10.52, 6.95, 26.02], [2.05, 1.34, 26.2], [9.61, 10.38, 26.21], [3.78, 7.07, 26.18], [7.92, 4.47, 26.06], [1.47, 11.11, 27.66], [10.01, 0.55, 27.82], [7.19, 6.29, 27.53], [4.31, 5.18, 27.72], [4.17, 8.86, 27.85], [7.4, 2.64, 27.62], [10.0, 8.53, 27.82], [1.52, 3.12, 27.84], [9.47, 10.37, 29.38], [1.94, 1.24, 29.31], [7.64, 4.5, 29.11], [3.65, 6.92, 29.29], [1.1, 7.11, 29.28], [7.04, 10.27, 29.09], [10.08, 4.54, 29.4], [4.38, 1.36, 29.46], [4.63, 10.56, 29.77], [10.35, 6.97, 29.66], [6.82, 1.08, 29.33], [0.88, 4.64, 29.68], [0.82, 9.57, 29.41], [10.06, 2.1, 29.93], [4.38, 3.79, 29.8], [7.11, 7.84, 29.33], [5.33, 7.4, 30.96], [6.3, 4.62, 31.06], [2.91, 8.97, 30.48], [8.06, 1.6, 31.28], [11.53, 2.76, 50.45], [9.68, 5.33, 50.44], [1.87, 1.13, 49.5], [3.44, 3.06, 50.11], [6.15, 5.02, 50.12], [8.56, 2.39, 48.65], [6.83, 11.51, 48.65], [10.61, 4.04, 48.06], [6.49, 7.96, 47.23], [8.89, 5.93, 47.23], [5.71, 2.86, 46.74], [3.85, 5.22, 46.74], [7.69, 1.13, 46.17], [9.49, 3.01, 45.55], [5.9, 10.89, 45.56], [2.94, 2.17, 44.78], [6.62, 5.89, 44.78], [4.78, 4.03, 44.22], [6.64, 2.2, 43.64], [2.92, 5.88, 43.65], [5.83, 8.78, 42.85], [9.57, 5.13, 42.86], [7.69, 6.95, 42.28], [3.7, 2.98, 41.72], [5.86, 5.08, 41.72], [8.76, 2.17, 40.92], [6.62, 0.07, 40.92], [10.6, 4.03, 40.36], [6.64, 8.03, 39.78], [8.75, 5.88, 39.79], [5.83, 2.96, 38.99], [3.74, 5.13, 39.0], [7.69, 1.12, 38.43], [9.52, 2.98, 37.86], [5.86, 10.91, 37.86], [2.87, 2.26, 37.17], [6.6, 5.87, 37.07], [4.76, 4.01, 36.51], [6.73, 2.28, 35.92], [2.88, 5.82, 35.9], [5.83, 8.77, 35.3], [9.45, 5.01, 35.12], [7.74, 6.93, 34.69], [3.87, 2.81, 34.07], [5.71, 5.25, 33.9], [9.18, 2.03, 33.34], [6.29, 0.64, 32.72], [10.76, 4.02, 32.42], [1.22, 2.37, 32.22], [8.39, 5.63, 32.15], [5.71, 8.58, 50.45], [3.86, 11.15, 50.44], [7.7, 6.96, 49.5], [9.27, 8.88, 50.11], [0.33, 10.84, 50.12], [2.74, 8.22, 48.65], [1.01, 5.68, 48.65], [4.78, 9.86, 48.06], [0.66, 2.13, 47.23], [3.06, 0.11, 47.23], [11.54, 8.68, 46.74], [9.67, 11.05, 46.74], [1.87, 6.95, 46.17], [3.67, 8.83, 45.55], [0.08, 5.07, 45.56], [8.76, 8.0, 44.78], [0.79, 0.07, 44.78], [10.6, 9.86, 44.22], [0.81, 8.03, 43.64], [8.75, 0.05, 43.65], [0.0, 2.96, 42.85], [3.74, 10.95, 42.86], [1.87, 1.12, 42.28], [9.52, 8.81, 41.72], [0.03, 10.91, 41.72], [2.94, 8.0, 40.92], [0.79, 5.89, 40.92], [4.78, 9.86, 40.36], [0.81, 2.2, 39.78], [2.92, 0.05, 39.79], [0.0, 8.78, 38.99], [9.57, 10.95, 39.0], [1.87, 6.95, 38.43], [3.7, 8.81, 37.86], [0.03, 5.08, 37.86], [8.78, 7.97, 37.12], [0.77, 0.08, 37.14], [10.6, 9.85, 36.52], [0.97, 8.18, 35.92], [8.54, 11.49, 35.92], [0.2, 3.24, 35.13], [3.84, 11.11, 35.34], [1.8, 1.18, 34.72], [9.81, 8.54, 34.06], [11.38, 11.18, 34.09], [3.48, 7.74, 32.82], [0.46, 6.13, 32.92], [4.84, 10.06, 32.97], [7.1, 8.6, 32.35], [2.51, 11.26, 32.39]], "relaxed_positions_A": [[1.31, 11.26, 7.17], [10.36, 0.35, 7.15], [3.19, 8.98, 7.53], [8.45, 2.61, 7.52], [9.54, 10.09, 8.31], [2.1, 1.54, 8.31], [7.83, 4.78, 8.27], [3.82, 6.82, 8.29], [1.35, 7.05, 8.52], [7.15, 10.22, 8.6], [10.29, 4.55, 8.51], [4.48, 1.41, 8.62], [4.73, 10.58, 8.43], [10.53, 6.95, 8.25], [6.91, 1.04, 8.45], [1.12, 4.65, 8.24], [1.15, 9.5, 8.71], [10.49, 2.1, 8.7], [4.58, 3.84, 8.56], [7.07, 7.78, 8.56], [11.02, 10.09, 10.28], [0.62, 1.55, 10.28], [5.3, 7.3, 10.2], [6.36, 4.33, 10.19], [8.98, 7.45, 10.11], [2.67, 4.2, 10.11], [3.09, 9.99, 10.2], [8.55, 1.65, 10.21], [10.39, 2.06, 11.81], [1.26, 9.58, 11.81], [7.14, 7.87, 11.73], [4.52, 3.78, 11.73], [10.33, 4.51, 11.95], [4.52, 1.33, 11.91], [1.32, 7.13, 11.95], [7.12, 10.32, 11.92], [6.96, 1.12, 11.94], [1.12, 4.69, 11.91], [4.68, 10.52, 11.93], [10.53, 6.96, 11.91], [2.11, 1.28, 12.16], [9.54, 10.37, 12.16], [3.77, 7.1, 12.12], [7.88, 4.55, 12.12], [1.51, 11.12, 13.69], [10.14, 0.53, 13.69], [7.34, 6.35, 13.69], [4.31, 5.3, 13.69], [4.16, 8.95, 13.69], [7.48, 2.7, 13.69], [9.99, 8.52, 13.69], [1.66, 3.13, 13.69], [9.59, 10.37, 15.27], [2.06, 1.28, 15.27], [7.89, 4.54, 15.27], [3.76, 7.1, 15.27], [1.31, 7.14, 15.45], [7.14, 10.33, 15.45], [10.33, 4.51, 15.45], [4.51, 1.31, 15.45], [4.7, 10.52, 15.45], [10.52, 6.95, 15.45], [6.95, 1.12, 15.45], [1.12, 4.7, 15.45], [1.28, 9.59, 15.62], [10.37, 2.06, 15.62], [4.54, 3.76, 15.62], [7.1, 7.89, 15.62], [11.12, 10.14, 17.21], [0.53, 1.51, 17.21], [5.3, 7.34, 17.21], [6.35, 4.31, 17.21], [8.95, 7.48, 17.21], [2.7, 4.16, 17.21], [3.13, 9.99, 17.21], [8.52, 1.66, 17.21], [10.37, 2.06, 18.79], [1.28, 9.59, 18.79], [7.1, 7.89, 18.79], [4.54, 3.76, 18.79], [10.33, 4.51, 18.96], [4.51, 1.31, 18.96], [1.31, 7.14, 18.96], [7.14, 10.33, 18.96], [6.95, 1.12, 18.96], [1.12, 4.7, 18.96], [4.7, 10.52, 18.96], [10.52, 6.95, 18.96], [2.06, 1.28, 19.14], [9.59, 10.37, 19.14], [3.76, 7.1, 19.14], [7.89, 4.54, 19.14], [1.51, 11.12, 20.72], [10.14, 0.53, 20.72], [7.34, 6.35, 20.72], [4.31, 5.3, 20.72], [4.16, 8.95, 20.72], [7.48, 2.7, 20.72], [9.99, 8.52, 20.72], [1.66, 3.13, 20.72], [9.59, 10.37, 22.3], [2.06, 1.28, 22.3], [7.89, 4.54, 22.3], [3.76, 7.1, 22.3], [1.31, 7.14, 22.47], [7.14, 10.33, 22.47], [10.33, 4.51, 22.47], [4.51, 1.31, 22.47], [4.7, 10.52, 22.47], [10.52, 6.95, 22.47], [6.95, 1.12, 22.47], [1.12, 4.7, 22.47], [1.28, 9.59, 22.65], [10.37, 2.06, 22.65], [4.54, 3.76, 22.65], [7.1, 7.89, 22.65], [11.12, 10.14, 24.23], [0.53, 1.51, 24.23], [5.3, 7.34, 24.23], [6.35, 4.31, 24.23], [8.95, 7.48, 24.23], [2.7, 4.16, 24.23], [3.13, 9.99, 24.23], [8.52, 1.66, 24.23], [10.37, 2.04, 25.84], [1.28, 9.57, 25.77], [7.1, 7.88, 25.75], [4.55, 3.71, 25.79], [10.36, 4.49, 25.98], [4.49, 1.28, 25.99], [1.31, 7.13, 26.03], [7.12, 10.29, 26.05], [6.91, 1.04, 25.9], [1.15, 4.7, 26.05], [4.65, 10.47, 26.08], [10.51, 6.94, 26.03], [2.06, 1.35, 26.21], [9.59, 10.36, 26.22], [3.76, 7.08, 26.19], [7.92, 4.46, 26.06], [1.5, 11.12, 27.65], [10.0, 0.54, 27.82], [7.17, 6.26, 27.54], [4.33, 5.19, 27.72], [4.11, 8.87, 27.87], [7.43, 2.6, 27.62], [9.99, 8.52, 27.85], [1.56, 3.12, 27.87], [9.43, 10.37, 29.38], [1.95, 1.21, 29.33], [7.66, 4.48, 29.1], [3.64, 6.91, 29.29], [1.09, 7.12, 29.32], [7.0, 10.23, 29.11], [10.1, 4.51, 29.42], [4.41, 1.33, 29.46], [4.61, 10.54, 29.84], [10.34, 6.96, 29.68], [6.85, 1.03, 29.33], [0.89, 4.66, 29.71], [0.84, 9.58, 29.41], [10.1, 2.06, 29.91], [4.44, 3.75, 29.78], [7.08, 7.81, 29.36], [5.31, 7.43, 30.97], [6.33, 4.53, 31.04], [2.83, 8.92, 30.59], [8.1, 1.58, 31.26], [11.53, 2.8, 50.5], [9.68, 5.37, 50.5], [1.87, 1.17, 49.56], [3.44, 3.1, 50.16], [6.15, 5.06, 50.18], [8.56, 2.43, 48.7], [6.83, 11.54, 48.7], [10.61, 4.08, 48.11], [6.49, 8.0, 47.28], [8.89, 5.97, 47.29], [5.71, 2.9, 46.8], [3.85, 5.26, 46.8], [7.69, 1.17, 46.22], [9.49, 3.04, 45.61], [5.9, 10.93, 45.62], [2.94, 2.21, 44.84], [6.62, 5.93, 44.84], [4.78, 4.07, 44.27], [6.64, 2.24, 43.7], [2.92, 5.92, 43.7], [5.83, 8.82, 42.91], [9.57, 5.17, 42.91], [7.69, 6.99, 42.34], [3.7, 3.02, 41.77], [5.86, 5.12, 41.77], [8.76, 2.21, 40.98], [6.62, 0.11, 40.98], [10.6, 4.07, 40.41], [6.64, 8.07, 39.84], [8.75, 5.92, 39.85], [5.83, 3.0, 39.05], [3.74, 5.17, 39.05], [7.69, 1.16, 38.48], [9.52, 3.02, 37.91], [5.86, 10.95, 37.91], [2.88, 2.29, 37.21], [6.6, 5.91, 37.16], [4.76, 4.06, 36.53], [6.75, 2.34, 35.97], [2.84, 5.85, 35.96], [5.84, 8.8, 35.32], [9.46, 5.04, 35.19], [7.75, 6.94, 34.75], [3.9, 2.82, 34.11], [5.68, 5.29, 34.02], [9.18, 2.13, 33.34], [6.32, 0.63, 32.76], [10.79, 4.06, 32.38], [1.26, 2.39, 32.25], [8.32, 5.57, 32.22], [5.71, 8.62, 50.5], [3.86, 11.19, 50.5], [7.7, 6.99, 49.56], [9.27, 8.92, 50.16], [0.33, 10.88, 50.18], [2.74, 8.26, 48.7], [1.01, 5.72, 48.7], [4.78, 9.9, 48.11], [0.66, 2.17, 47.28], [3.06, 0.15, 47.29], [11.54, 8.72, 46.8], [9.67, 11.09, 46.8], [1.87, 6.99, 46.22], [3.66, 8.87, 45.61], [0.08, 5.11, 45.62], [8.76, 8.04, 44.84], [0.79, 0.11, 44.84], [10.6, 9.9, 44.27], [0.81, 8.07, 43.7], [8.75, 0.09, 43.7], [0.0, 3.0, 42.91], [3.74, 10.99, 42.91], [1.86, 1.16, 42.34], [9.52, 8.85, 41.77], [0.03, 10.95, 41.77], [2.94, 8.04, 40.98], [0.79, 5.93, 40.98], [4.78, 9.9, 40.41], [0.81, 2.24, 39.84], [2.92, 0.09, 39.85], [0.0, 8.82, 39.05], [9.57, 10.99, 39.05], [1.86, 6.99, 38.48], [3.7, 8.85, 37.91], [0.03, 5.12, 37.91], [8.79, 8.01, 37.19], [0.79, 0.09, 37.18], [10.59, 9.89, 36.54], [0.99, 8.24, 35.96], [8.51, 11.51, 35.98], [0.24, 3.28, 35.14], [3.88, 11.17, 35.35], [1.8, 1.2, 34.74], [9.81, 8.57, 34.1], [11.32, 11.26, 34.15], [3.54, 7.69, 32.84], [0.44, 6.18, 32.99], [4.84, 10.07, 32.95], [7.09, 8.56, 32.39], [2.43, 11.2, 32.46]], "largest_force_eV_per_A": 0.059}, "notes_on_the_results": {"warnings": ["Alone, the slab of PdSe has states deep in its gap, as a face that isn't fully reconstructed does. Its bare levels, the dipole and the work may therefore be far from a real surface's, and so may the line-up where the crystals hardly bond.", "In the slab of ThCl₄, the elements' potentials have shifted from the bulk's by amounts that differ by 0.31 eV, and their mean places its edges.", "The joined cell has next to no gap in r²SCAN, so the offsets depend on how the states there are filled.", "The joined cell has rearranged, moving an atom of Pd in PdSe by 1.3 Å, and another search could end elsewhere.", "Alone, the slab of PdSe has rearranged, moving an atom of Pd by 2.2 Å. Its bare levels are that slab's, and the work is measured against it."]}, "run_times": ["structure search with the learned potential PET-MAD and D3 (268 atoms): 673 s on 16 vCPUs (Intel Xeon).", "r²SCAN+rVV10 potentials and edges of a bulk crystal in our DFT code, 2 runs (10 to 48 atoms): 5 to 15 s each on 16 vCPUs (AMD EPYC).", "HSE06 band edges of a bulk crystal in our DFT code (48 atoms): 32 s on 60 vCPUs (AMD EPYC).", "HSE06 band edges of a bulk crystal in our DFT code (10 atoms): 11 s on 16 vCPUs (AMD EPYC).", "r²SCAN+rVV10 relaxation of a slab in our DFT code, 3 runs (100 to 268 atoms): 123 to 2,210 s each on 16 vCPUs (AMD EPYC, Intel Xeon).", "r²SCAN+rVV10 single point of a slab in our DFT code, 3 runs (100 to 268 atoms): 141 to 967 s each on 16 vCPUs (Intel Xeon)."]}